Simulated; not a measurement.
{"material": "Pnma Li₃PO₄(100) on Pmn2₁ Cu₂HgSiS₄(110)", "family": "junctions of semiconductors and insulators", "design": {"substrate": "Cu2HgSiS4", "film": "Li3PO4", "fit": 1}, "method": "One abrupt interface between two stoichiometric slabs in vacuum, at 0 K, with the film strained to the substrate. Indices are on the axes of each space group's standard setting. Each crystal was relaxed beforehand in r²SCAN+rVV10 in VASP. The learned potential PET-MAD ranked its faces and endings, and with D3 chose the arrangement, and but for magnetic metals and some other magnets set the film's thinning and inner displacements and each slab's far face, which DFT holds as they are. r²SCAN+rVV10 in our DFT code (PAW, 480 eV, dipole correction) relaxed up to 6 Å on each side of the interface, and the same atoms of each slab alone, for up to three pairs of endings. The values are those of the pair with the highest work of separation less the cost of its two cuts, which is the potential's less what the bare slabs gain in DFT. Band edges are those of the unstrained bulk crystals in HSE06, plus any spin–orbit shift from r²SCAN in VASP, lined up by the atoms' potentials in each slab's middle, and followed to the interface along any field there.", "check_against_measurements": {"summary": "The valence offsets were compared with published measurements on 103 pairs, whatever face was measured, and the conduction offsets on 40, many of them derived from measured gaps. They were 0.91 and 0.93 eV off (root mean square). Half of the valence offsets were within 0.38 eV, but 19 missed by over 1 eV, and the worst by 3.9 eV. Sorted afterwards, those with a face that is said to be made neutral by a partly filled plane, or with a warning of a field, did no better than predicting no change, and those with a gap of over 6 eV were about 1.2 eV off. The work and the dipole are unchecked. About a fifth of the library was added after this comparison: most of its magnets, ordered alloys and semimetals, every crystal of over 24 atoms, and those with Pr, Nd or a noble gas.", "properties": {"valence offset": {"bar": "missed, with a mean error in a change of 0.92 eV, against a bar of 0.35 and 1.76 for predicting no change", "least_change_taken_as_resolved": "0.95 eV"}, "conduction offset": {"bar": "missed, with a mean error in a change of 0.70 eV, against a bar of 0.35 and 1.42 for predicting no change", "least_change_taken_as_resolved": "0.95 eV"}}}, "warnings": ["Only those faces of Li₃PO₄ that have small cells were tried, so it may have one of lower energy.", "Nothing tests how far the two crystals would react in time, or whether this interface could be grown. Other faces, endings or oxygen contents can give very different values."], "substrate": {"formula": "Cu2HgSiS4", "space_group": "Pmn2_1", "lattice_lengths_A": [7.58, 6.42, 6.249], "face": "(110)", "cells_in_the_ending": 1, "outer_planes_before_relaxing": "HgS, CuS at 0.4 Å, CuS at 1.2 Å, SiS at 1.7 Å", "on_the_relaxed_bare_face": "each element's outermost atom lies at a depth of 0.0 Å for S, 0.5 Å for Hg, 1.0 Å for Cu and 1.6 Å for Si", "hse06_gap_eV": 1.64, "r2scan_rvv10_gap_without_spin_orbit_coupling_eV": 0.74, "spin_orbit_coupling_included": true, "bare_ionisation_energy_eV": 5.7, "bare_electron_affinity_eV": 4.06}, "film": {"formula": "Li3PO4", "space_group": "Pnma", "lattice_lengths_A": [10.405, 6.064, 4.876], "face": "(100)", "cells_in_the_ending": 1, "outer_planes_before_relaxing": "Li₂O₂, LiPO at 0.8 Å, O at 1.2 Å, LiO at 2.4 Å", "on_the_relaxed_bare_face": "each element's outermost atom lies at a depth of 0.0 Å for O, 0.1 Å for Li and 0.7 Å for P", "note": "The lattice lengths are the unstrained crystal's, and the bare levels the strained film's.", "hse06_gap_eV": 7.96, "r2scan_rvv10_gap_without_spin_orbit_coupling_eV": 6.7, "spin_orbit_coupling_included": false, "bare_ionisation_energy_eV": 7.48, "bare_electron_affinity_eV": -0.48}, "fit": "2 cells of Li₃PO₄(100) on 1 of Cu₂HgSiS₄(110), with [010] along [001], in 62.1 Å² and 208 atoms; the film is strained by +3.1% and +1.9% in the plane and −1.9% along its normal", "values": {"valence_offset_eV": -2.12, "conduction_offset_eV": 4.2, "work_of_separation_J_per_m2": 0.31, "shortest_distance_across_A": 2.57, "interface_dipole_eV": -0.35, "alignment": "straddling (type I), with the lower conduction edge in Cu₂HgSiS₄ and the higher valence edge in Cu₂HgSiS₄"}, "standard_errors": {}, "definitions": {"valence_offset_eV": "The film's valence edge less the substrate's.", "conduction_offset_eV": "The film's conduction edge less the substrate's.", "work_of_separation_J_per_m2": "The energy to part the interface into two relaxed slabs, with the film still strained.", "shortest_distance_across_A": "The shortest distance between an atom of the substrate and one of the film.", "interface_dipole_eV": "How far joining raises the film's levels against the substrate's, from where a common vacuum level puts them."}, "search": ["the learned potential PET-MAD, with D3's dispersion, relaxed 32 placings, and has a work of separation of 0.38 J/m² for this one", "Cu₂HgSiS₄ ends, before relaxing and in one cell of its face, in HgS, CuS at 0.4 Å, CuS at 1.2 Å, SiS at 1.7 Å", "Li₃PO₄ ends, before relaxing and in one cell of its face, in Li₂O₂, LiPO at 0.8 Å, O at 1.2 Å, LiO at 2.4 Å"], "other_endings": [], "bonding": "shortest distance across 2.57 Å (O–Hg, the film's atom first); contacts within 1.17 times their covalent radii and 0.7 Å of both atoms' shortest: none", "structure": {"cell_A": [[6.249, 0.0, 0.0], [0.0, 9.933, 0.0], [0.0, 0.0, 57.6]], "symbols": "Hg S Cu S Cu S Si S S Si S Cu S Cu S Hg Hg S Cu S Cu S Si S S Si S Cu S Cu S Hg Hg S Cu S Cu S Si S S Si S Cu S Cu S Hg Hg S Cu S Cu S Si S S Si S Cu S Cu S Hg Hg S Cu S Cu S Si S S Si S Cu S Cu S Hg Li Li O O O P Li O O Li P O O O Li Li Li Li O O O P Li O O Li P O O O Li Li Li Li O O O P Li O O Li P O O O Li Li Li Li O O O P Li O O Li P O O O Li Li Li Li O O O P Li O O Li P O O O Li Li Li Li O O O P Li O O Li P O O O Li Li Li Li O O O P Li O O Li P O O O Li Li Li Li O O O P Li O O Li P O O O Li Li", "substrate_atoms": 80, "positions_from_the_learned_potential_A": [[0.29, 6.78, 7.36], [2.65, 6.35, 6.84], [3.24, 8.27, 7.83], [5.32, 8.93, 7.34], [0.27, 3.07, 8.63], [2.36, 3.08, 7.95], [3.09, 4.98, 8.44], [5.25, 4.91, 8.53], [2.05, 9.69, 9.04], [6.17, 9.51, 9.21], [5.31, 1.48, 9.58], [3.02, 1.75, 9.65], [2.29, 5.67, 10.33], [0.01, 5.9, 10.35], [5.7, 8.1, 10.77], [3.15, 8.06, 10.79], [0.06, 2.35, 11.8], [2.58, 2.3, 11.81], [3.13, 4.49, 12.11], [5.4, 4.72, 12.17], [0.01, 8.82, 12.85], [2.28, 8.92, 13.07], [3.1, 0.94, 13.38], [5.23, 0.81, 13.53], [2.11, 5.47, 13.9], [6.22, 5.34, 14.05], [5.4, 7.29, 14.36], [3.13, 7.4, 14.57], [2.28, 1.57, 15.25], [0.01, 1.8, 15.32], [5.7, 4.0, 15.64], [3.17, 3.95, 15.69], [0.04, 8.12, 16.64], [2.58, 8.07, 16.69], [3.13, 0.34, 17.0], [5.4, 0.57, 17.07], [0.01, 4.67, 17.75], [2.28, 4.77, 17.97], [3.1, 6.73, 18.28], [5.23, 6.6, 18.43], [2.11, 1.32, 18.8], [6.22, 1.19, 18.95], [5.4, 3.14, 19.26], [3.13, 3.25, 19.47], [2.28, 7.35, 20.15], [0.01, 7.58, 20.22], [5.7, 9.78, 20.53], [3.17, 9.74, 20.59], [0.04, 3.97, 21.54], [2.58, 3.92, 21.59], [3.13, 6.12, 21.9], [5.4, 6.35, 21.97], [0.01, 0.52, 22.65], [2.28, 0.63, 22.87], [3.1, 2.58, 23.18], [5.23, 2.45, 23.33], [2.11, 7.11, 23.69], [6.22, 6.98, 23.84], [5.4, 8.93, 24.15], [3.13, 9.03, 24.37], [2.28, 3.2, 25.05], [0.01, 3.43, 25.12], [5.71, 5.63, 25.43], [3.21, 5.55, 25.38], [0.02, 9.76, 26.45], [2.57, 9.75, 26.46], [3.13, 2.03, 26.88], [5.42, 2.24, 26.87], [6.18, 6.2, 27.59], [2.21, 6.38, 27.63], [3.03, 8.3, 27.98], [5.16, 8.16, 28.23], [2.13, 2.96, 28.73], [6.22, 2.96, 28.74], [5.49, 4.85, 29.27], [3.38, 4.8, 28.68], [2.14, 8.86, 29.84], [0.08, 9.61, 29.42], [5.75, 1.62, 30.33], [3.36, 1.08, 30.01], [4.04, 5.88, 50.68], [0.73, 5.88, 50.68], [4.23, 2.8, 50.76], [0.54, 2.8, 50.76], [5.51, 4.88, 50.1], [5.51, 3.32, 50.08], [2.39, 2.88, 50.07], [2.39, 5.71, 49.8], [5.51, 2.85, 48.6], [5.51, 5.75, 48.34], [2.39, 5.23, 48.32], [2.39, 3.69, 48.28], [3.65, 5.77, 47.62], [1.12, 5.77, 47.62], [3.93, 2.78, 47.55], [0.85, 2.78, 47.55], [3.97, 5.26, 45.79], [0.8, 5.27, 45.79], [4.24, 3.29, 45.72], [0.53, 3.27, 45.73], [5.51, 6.18, 45.04], [5.51, 2.76, 45.01], [2.39, 3.29, 44.92], [2.39, 5.31, 44.69], [5.51, 3.27, 43.56], [5.51, 5.29, 43.32], [2.38, 5.82, 43.23], [2.38, 2.4, 43.2], [3.65, 5.29, 42.52], [1.11, 5.31, 42.52], [3.92, 3.32, 42.46], [0.84, 3.32, 42.45], [3.97, 5.8, 40.69], [0.8, 5.8, 40.69], [4.23, 2.83, 40.62], [0.53, 2.81, 40.62], [5.51, 4.89, 39.94], [5.5, 3.34, 39.91], [2.38, 2.81, 39.82], [2.38, 5.76, 39.58], [5.51, 2.83, 38.46], [5.51, 5.77, 38.22], [2.39, 5.25, 38.13], [2.39, 3.7, 38.1], [3.66, 5.76, 37.41], [1.12, 5.77, 37.42], [3.92, 2.78, 37.35], [0.84, 2.78, 37.35], [3.98, 5.25, 35.58], [0.8, 5.26, 35.59], [4.24, 3.28, 35.53], [0.52, 3.29, 35.53], [5.51, 6.17, 34.86], [5.51, 2.75, 34.82], [2.37, 3.27, 34.77], [2.39, 5.29, 34.54], [5.5, 3.23, 33.35], [5.52, 5.39, 33.02], [2.38, 5.79, 33.07], [2.36, 2.39, 32.98], [3.67, 5.3, 32.38], [1.11, 5.28, 32.37], [3.88, 3.43, 32.42], [0.85, 3.38, 32.33], [4.04, 0.92, 50.68], [0.73, 0.92, 50.68], [4.23, 7.77, 50.76], [0.54, 7.77, 50.76], [5.51, 9.85, 50.1], [5.51, 8.29, 50.08], [2.39, 7.85, 50.07], [2.39, 0.74, 49.8], [5.51, 7.82, 48.6], [5.51, 0.79, 48.34], [2.39, 0.27, 48.32], [2.39, 8.66, 48.28], [3.65, 0.81, 47.62], [1.12, 0.8, 47.62], [3.93, 7.75, 47.55], [0.85, 7.75, 47.55], [3.97, 0.29, 45.79], [0.8, 0.3, 45.79], [4.24, 8.26, 45.72], [0.53, 8.24, 45.73], [5.51, 1.21, 45.04], [5.51, 7.73, 45.01], [2.39, 8.25, 44.92], [2.39, 0.34, 44.69], [5.51, 8.24, 43.56], [5.51, 0.33, 43.32], [2.38, 0.85, 43.23], [2.38, 7.37, 43.2], [3.65, 0.33, 42.52], [1.11, 0.34, 42.52], [3.92, 8.29, 42.46], [0.84, 8.28, 42.45], [3.97, 0.83, 40.69], [0.8, 0.84, 40.69], [4.23, 7.79, 40.62], [0.53, 7.77, 40.62], [5.51, 9.85, 39.94], [5.5, 8.3, 39.91], [2.38, 7.78, 39.82], [2.38, 0.79, 39.58], [5.51, 7.8, 38.46], [5.51, 0.81, 38.22], [2.39, 0.28, 38.13], [2.39, 8.66, 38.1], [3.66, 0.79, 37.41], [1.12, 0.81, 37.42], [3.92, 7.75, 37.35], [0.84, 7.74, 37.35], [4.01, 0.29, 35.62], [0.8, 0.31, 35.6], [4.24, 8.26, 35.52], [0.52, 8.27, 35.5], [5.52, 1.21, 34.87], [5.5, 7.71, 34.81], [2.39, 8.24, 34.79], [2.43, 0.46, 34.63], [5.48, 8.17, 33.32], [5.52, 0.35, 33.12], [2.37, 0.84, 33.14], [2.38, 7.35, 33.08], [3.65, 0.3, 32.43], [1.12, 0.23, 32.51], [3.84, 8.28, 32.37], [0.9, 8.27, 32.42]], "relaxed_positions_A": [[0.29, 6.78, 7.36], [2.65, 6.35, 6.84], [3.24, 8.27, 7.83], [5.32, 8.93, 7.34], [0.27, 3.07, 8.63], [2.36, 3.08, 7.95], [3.09, 4.98, 8.44], [5.25, 4.91, 8.53], [2.05, 9.69, 9.04], [6.17, 9.51, 9.21], [5.31, 1.48, 9.58], [3.02, 1.75, 9.65], [2.29, 5.67, 10.33], [0.01, 5.9, 10.35], [5.7, 8.1, 10.77], [3.15, 8.06, 10.79], [0.06, 2.35, 11.8], [2.58, 2.3, 11.81], [3.13, 4.49, 12.11], [5.4, 4.72, 12.17], [0.01, 8.82, 12.85], [2.28, 8.92, 13.07], [3.1, 0.94, 13.38], [5.23, 0.81, 13.53], [2.11, 5.47, 13.9], [6.22, 5.34, 14.05], [5.4, 7.29, 14.36], [3.13, 7.4, 14.57], [2.28, 1.57, 15.25], [0.01, 1.8, 15.32], [5.7, 4.0, 15.64], [3.17, 3.95, 15.69], [0.04, 8.12, 16.64], [2.58, 8.07, 16.69], [3.13, 0.34, 17.0], [5.4, 0.57, 17.07], [0.01, 4.67, 17.75], [2.28, 4.77, 17.97], [3.1, 6.73, 18.28], [5.23, 6.6, 18.43], [2.11, 1.32, 18.8], [6.22, 1.19, 18.95], [5.4, 3.14, 19.26], [3.13, 3.25, 19.47], [2.28, 7.35, 20.15], [0.01, 7.58, 20.22], [5.7, 9.78, 20.53], [3.17, 9.74, 20.59], [0.04, 3.97, 21.54], [2.58, 3.92, 21.59], [3.13, 6.12, 21.9], [5.4, 6.35, 21.97], [0.01, 0.52, 22.65], [2.28, 0.63, 22.87], [3.1, 2.58, 23.18], [5.23, 2.45, 23.33], [2.11, 7.11, 23.69], [6.22, 6.98, 23.84], [5.4, 8.93, 24.15], [3.13, 9.03, 24.37], [2.28, 3.2, 25.05], [0.01, 3.43, 25.12], [5.71, 5.63, 25.43], [3.2, 5.55, 25.39], [0.01, 9.76, 26.44], [2.56, 9.75, 26.45], [3.13, 2.03, 26.88], [5.41, 2.23, 26.86], [6.2, 6.24, 27.57], [2.22, 6.37, 27.63], [3.03, 8.31, 27.98], [5.16, 8.17, 28.22], [2.13, 2.95, 28.72], [6.21, 2.96, 28.73], [5.5, 4.86, 29.23], [3.37, 4.79, 28.68], [2.13, 8.85, 29.83], [0.07, 9.63, 29.41], [5.73, 1.64, 30.33], [3.35, 1.07, 30.01], [4.04, 5.89, 50.72], [0.73, 5.89, 50.72], [4.24, 2.8, 50.8], [0.54, 2.8, 50.8], [5.51, 4.89, 50.14], [5.51, 3.32, 50.12], [2.39, 2.88, 50.1], [2.39, 5.71, 49.83], [5.51, 2.85, 48.64], [5.51, 5.76, 48.38], [2.39, 5.24, 48.36], [2.39, 3.69, 48.31], [3.66, 5.78, 47.66], [1.12, 5.77, 47.66], [3.93, 2.79, 47.59], [0.85, 2.78, 47.59], [3.97, 5.26, 45.83], [0.8, 5.27, 45.83], [4.24, 3.29, 45.76], [0.54, 3.28, 45.76], [5.51, 6.18, 45.08], [5.51, 2.77, 45.05], [2.39, 3.29, 44.96], [2.39, 5.31, 44.72], [5.51, 3.27, 43.6], [5.51, 5.3, 43.36], [2.38, 5.82, 43.27], [2.38, 2.41, 43.24], [3.66, 5.3, 42.56], [1.11, 5.31, 42.56], [3.92, 3.32, 42.49], [0.85, 3.32, 42.49], [3.97, 5.8, 40.73], [0.8, 5.81, 40.72], [4.23, 2.83, 40.66], [0.53, 2.81, 40.66], [5.51, 4.89, 39.98], [5.51, 3.34, 39.95], [2.38, 2.81, 39.86], [2.39, 5.76, 39.62], [5.51, 2.83, 38.49], [5.51, 5.78, 38.26], [2.39, 5.25, 38.17], [2.39, 3.7, 38.14], [3.66, 5.76, 37.45], [1.12, 5.78, 37.46], [3.93, 2.79, 37.39], [0.85, 2.78, 37.39], [3.98, 5.25, 35.61], [0.8, 5.26, 35.61], [4.24, 3.27, 35.55], [0.53, 3.28, 35.55], [5.51, 6.17, 34.88], [5.51, 2.75, 34.84], [2.38, 3.27, 34.78], [2.39, 5.29, 34.56], [5.51, 3.24, 33.37], [5.52, 5.39, 33.06], [2.38, 5.79, 33.08], [2.37, 2.39, 32.99], [3.66, 5.29, 32.38], [1.11, 5.28, 32.39], [3.89, 3.42, 32.42], [0.85, 3.39, 32.35], [4.04, 0.92, 50.72], [0.73, 0.92, 50.72], [4.24, 7.77, 50.8], [0.54, 7.77, 50.8], [5.51, 9.85, 50.14], [5.51, 8.29, 50.12], [2.39, 7.85, 50.1], [2.39, 0.75, 49.83], [5.51, 7.82, 48.64], [5.51, 0.79, 48.38], [2.39, 0.27, 48.36], [2.39, 8.66, 48.31], [3.66, 0.81, 47.66], [1.12, 0.81, 47.66], [3.93, 7.75, 47.59], [0.85, 7.75, 47.59], [3.97, 0.3, 45.83], [0.8, 0.31, 45.83], [4.24, 8.26, 45.76], [0.54, 8.24, 45.76], [5.51, 1.22, 45.08], [5.51, 7.73, 45.05], [2.39, 8.26, 44.96], [2.39, 0.35, 44.72], [5.51, 8.24, 43.6], [5.51, 0.33, 43.36], [2.38, 0.86, 43.27], [2.38, 7.37, 43.24], [3.66, 0.33, 42.56], [1.11, 0.34, 42.56], [3.92, 8.29, 42.49], [0.85, 8.29, 42.49], [3.97, 0.83, 40.73], [0.8, 0.84, 40.72], [4.23, 7.8, 40.66], [0.53, 7.78, 40.66], [5.51, 9.86, 39.98], [5.51, 8.31, 39.95], [2.38, 7.78, 39.86], [2.39, 0.79, 39.62], [5.51, 7.8, 38.49], [5.51, 0.81, 38.26], [2.39, 0.28, 38.17], [2.39, 8.67, 38.14], [3.66, 0.79, 37.45], [1.12, 0.81, 37.46], [3.93, 7.76, 37.39], [0.85, 7.75, 37.39], [4.01, 0.3, 35.64], [0.8, 0.31, 35.63], [4.25, 8.26, 35.54], [0.53, 8.26, 35.52], [5.52, 1.21, 34.88], [5.51, 7.71, 34.83], [2.39, 8.24, 34.81], [2.42, 0.44, 34.63], [5.49, 8.16, 33.34], [5.53, 0.34, 33.15], [2.38, 0.83, 33.14], [2.38, 7.35, 33.1], [3.65, 0.29, 32.44], [1.12, 0.23, 32.51], [3.85, 8.28, 32.39], [0.9, 8.27, 32.43]], "largest_force_eV_per_A": 0.034}, "run_times": ["structure search with the learned potential PET-MAD and D3 (208 atoms): 841 s on 16 vCPUs (AMD EPYC).", "r²SCAN+rVV10 potentials and edges of a bulk crystal in our DFT code, 2 runs (16 to 32 atoms): 7 to 8 s each on 16 vCPUs (AMD EPYC).", "HSE06 band edges of a bulk crystal in our DFT code (16 atoms): 9 s on 16 vCPUs (AMD EPYC).", "HSE06 band edges of a bulk crystal in our DFT code (32 atoms): 6 s on 60 vCPUs (AMD EPYC).", "r²SCAN+rVV10 relaxation of a slab in our DFT code, 3 runs (80 to 208 atoms): 65 to 501 s each on 16 vCPUs (Intel Xeon).", "r²SCAN+rVV10 single point of a slab in our DFT code, 3 runs (80 to 208 atoms): 51 to 319 s each on 16 vCPUs (Intel Xeon)."]}